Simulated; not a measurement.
{"formula": "SmGdV2O8", "space_group": "I-4m2", "property": "magnetic ground state among collinear orders", "method": {"name": "r²SCAN", "program": "our DFT code", "known_error": "On compounds whose moments are Gd's in our tests, it told rightly whether a magnet has a net moment or is an antiferromagnet in 74 of 88, and gave a net moment to 14 of the 68 antiferromagnets. Its competing phases and elements may have used any of our builds. Put on one zero, their energies agreed within 0.13 meV per atom in nine of ten, but about one magnetic run in fifty ended in another state."}, "notes": ["The moments are spins alone, and a site's is that within a sphere whose radius is about 0.4 of its atom's shortest bond.", "Sm is calculated as trivalent, with its 4f electrons held in the core, so their moment and levels are left out. Its PAW file is pslibrary's, regenerated with an added f projector that was set by agreement with VASP.", "Sm's empty 4f level may really lie below the conduction band, and narrow the gap.", "The gap in r²SCAN is usually too narrow, unless a real 4f level lies inside it."], "caution": "Some of these results are doubtful; see the notes after them.", "structure": {"cell": {"a": 7.243, "c": 6.354}, "sites": [["Sm", "2a", 0, 0, 0], ["Gd", "2c", 0, 0.5, 0.25], ["V", "2b", 0, 0, 0.5], ["V", "2d", 0, 0.5, 0.75], ["O", "8i", 0.1824, 0, 0.6706], ["O", "8i", 0.319, 0, 0.0779]], "relaxed_in": "r²SCAN", "starting_structure": "a guess, made by putting other elements into another crystal's structure, and relaxing or resizing it with learned potentials"}, "values": {"magnetic_order_without_the_4f_moments_of_Sm": "ferromagnetic", "kind_of_order_is_decided_in_this_method": false, "net_moment_without_the_4f_moments_of_Sm_μB_per_formula_unit": 7.0, "magnetisation_without_the_4f_moments_of_Sm_T": 0.49, "site_moments_without_the_4f_moments_of_Sm_μB": {"Gd": 6.88}, "list_of_orders": [{"order": "spins opposed in half of the Gd–Gd pairs at 6.03 Å, all at 6.35 Å and all at 7.24 Å", "energy_meV_per_magnetic_atom": 0.0}, {"order": "parallel spins", "energy_meV_per_magnetic_atom": 0}, {"order": "spins opposed in half of the Gd–Gd pairs at 6.03 Å, all at 6.35 Å and half at 7.24 Å", "energy_meV_per_magnetic_atom": 0.0}, {"order": "spins opposed in half of the Gd–Gd pairs at 6.03 Å, none at 6.35 Å and all at 7.24 Å", "energy_meV_per_magnetic_atom": 0.0}, {"order": "spins opposed in all of the Gd–Gd pairs at 6.03 Å, none at 6.35 Å and none at 7.24 Å", "energy_meV_per_magnetic_atom": 0.1}]}, "ground_state": {"method": "r²SCAN", "program": "our DFT code", "energy_above_hull_meV_per_atom": 0}, "notes_on_the_results": {"notes": ["By their coarse meshes of k-points, the list's energies can be several meV off.", "The magnetic order is undecided, since the lowest states are too close to rank with confidence. One of them has opposed spins and no net moment, and the values are for another.", "This is the lowest state found from five collinear starts. The list's distances and energies, per Gd, are from rougher runs with fewer k-points, on the structure relaxed from parallel spins. With the full k-points, and relaxed only where that promised a gain, the best other state lies within 0.1 meV per Gd of it."]}}